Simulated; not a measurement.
{"reaction": "RuH2(O)F2 + SiH4 → RuH3(O)F + SiH3F", "what": "Exchange of ligands in the gas: F on Ru changes places with H on the Si of SiH4.", "about": "One reaction of two uncharged molecules in the gas. The first is a precursor for atomic layer or chemical vapour deposition, a fragment of one or the product of its earlier exchanges, and the other a co-reactant, etchant, by-product or radical that it may meet. Such reactions run where doses overlap, and are only analogues of those on a surface. The reaction was listed by rule, so the same pair may react faster in another way, and its molecules may never have been made. Each is taken as a monomer, though some, such as BH3 and many of Al's, dimerise. Formulas show which atoms are joined, and no multiple bonds.", "method": {"program": "PySCF 2.15.1, in Gaussian basis sets with density fitting. Elements beyond Kr have scalar-relativistic core potentials, and lighter ones no relativity.", "search": "The learned potential OrbMol-v2 searched each molecule's shapes, conformers and spins. It sought the path from random guesses with the bonds half made, and by drawing the free molecules together, and followed each saddle down on both sides. Isomers of one complex are taken to interconvert freely.", "structures": "The lowest few forms of each molecule and the lowest path's saddles were relaxed in ωB97X-D3(BJ), in def2-TZVP with def2-SVP on C and H. So were that path's intermediates, and the reactants' complex and the deepest one where the potential binds them by over 34 kJ/mol, in one whole spin. That functional also gave the harmonic vibrations (by finite differences), the dipoles, the Mayer bond orders and the Hirshfeld charges, whose free atoms are spherical, spin-restricted Hartree–Fock ones.", "energies": "Single points on those structures in def2-TZVPD, with no counterpoise correction. ωB97M-V is the main method, and each molecule has the spin that is lowest in it. Open shells are unrestricted, and so is a singlet saddle, pair's complex or molecule with a partly filled d shell, where ωB97X-D3(BJ) finds that lower. Those states were tested for stability only in that functional, from which the others start. The d⁰ molecules of Cr, Ru and Os were tested too, unless a doubt says otherwise, but are taken as open shells only where all four functionals prefer that by 8 kJ/mol or more, since exact exchange favours it. Other singlet molecules are restricted and untested. r²SCAN has no exact exchange, and usually puts barriers too low. Spin–orbit coupling is left out, but for the levels of free O, OH and halogen atoms, which are from separate first-order PBE0 runs in our DFT code.", "CCSD(T)": "On restricted Hartree–Fock orbitals with a frozen core, in def2-TZVPP, plus MP2's change on going to def2-QZVPP. It isn't extrapolated to a complete basis. Transition metals' outer s and p shells, and the d shells of Ga to Br and In to I, are correlated in these valence bases with no counterpoise correction, which overbinds their saddles and complexes (by up to 26 kJ/mol, or 39%, in a few tests in MP2).", "thermal_terms": "Ideal gases at 1 bar, of rigid rotors with unscaled harmonic vibrations, each in one conformer. The entropy of modes under about 100 cm⁻¹ is damped by Grimme's formula. All the methods share these terms.", "rates": "Transition-state theory from the free reactants over each saddle, with Eckart's tunnelling. That is in series with their meeting, as hard spheres 5 Å across, and with the products' parting, by detailed balance with such a meeting (or for a single product, with its falling apart at kT/h). They're forward rates, in the limit of high pressure, with any complex in a steady state. An error of 10 kJ/mol changes one eightfold at 300 °C. The shared entropies' error can be tenfold too, and isn't in the spread."}, "known_errors": ["Against measurements on small molecules, ωB97M-V missed three of our five marks. Its reaction enthalpies are off by 7 kJ/mol on average (8%) in 27 cases with no transition metal, which passed, and by 20 (24%) in 14 with one, which missed. Its 16 rates of abstraction are off threefold on average, which passed. Its 12 other rates are off twentyfold, and their changes between like cases by 106%, which missed. The worst are its only two of transition metals: Ti(NMe2)4 with NH3 is ten million times too slow, for no known reason, and Fe(CO)4 with H2, which changes spin, 20,000 times too fast. Its 20 activation energies are off by 7 kJ/mol (42%), which missed. In that order CCSD(T), which lacks that Ti case, is off by 6%, 16%, elevenfold, eightfold and 21%. Four more cases have no calculated rate. Nearly all the rates are of silanes and germanes, and none is of Mo, W, Ru, Rh or Ir, nor of an exchange between centres, a silylation, an addition to an oxo or a transfer of O.", "In 47 random cases with a rate, most of them small, a separate search from other random starts gave one over ten times higher in 1 (2%), by 300,000 times, and over ten times lower in 2.", "DFT refines only the potential's lowest saddle for a stage, unless that fails. "], "molecules": {"RuH2(O)F2": {"search": "This form is from a further search, which made its ligands change places. It's 14 kJ/mol under the first search's in ωB97M-V.", "spin": "singlet", "reacting_bonds": ["Ru–F 1.87 Å, order 0.75"], "charges_e": ["Ru +0.75"], "dipole_D": 3.32, "symmetry_number": 1}, "SiH4": {"spin": "singlet", "reacting_bonds": ["Si–H 1.48 Å, order 0.96"], "charges_e": ["Si +0.29"], "dipole_D": 0.0, "symmetry_number": 12}, "RuH3(O)F": {"spin": "singlet", "reacting_bonds": ["Ru–H 1.57 Å, order 0.89"], "charges_e": ["Ru +0.62"], "dipole_D": 2.28, "symmetry_number": 1}, "SiH3F": {"spin": "singlet", "reacting_bonds": ["Si–F 1.61 Å, order 1.06"], "charges_e": ["Si +0.43"], "dipole_D": 1.32, "symmetry_number": 3}}, "reaction_enthalpy_at_298_K_kJ_mol": {"ωB97M-V": -157.3, "PW6B95-D3(BJ)": -151.9, "PBE0-D3(BJ)": -150.2, "r²SCAN-D4": -138.0, "CCSD(T)": -160.4, "range": "22.4 kJ/mol, 15% of their mean size", "signs": "agree"}, "of_which_zero_point_kJ_mol": 3.6, "reaction_entropy_at_298_K_J_mol_K": 13.8, "ωB97M-V_reaction_free_energy_at_1_bar_kJ_mol": {"100 °C": -162.4, "200 °C": -163.7, "300 °C": -164.8, "400 °C": -166.0}, "paths": [{"whole_spin": "singlet", "tries": 192, "path": "The lowest found. A lower one may exist.", "stages": [{"saddle_between": "the reactants' complex and the products' complex, by descents in DFT", "imaginary_mode_cm-1": "248i", "enthalpy_over_the_free_reactants_at_298_K_kJ_mol": {"ωB97M-V": 30.7, "PW6B95-D3(BJ)": 20.4, "PBE0-D3(BJ)": 23.8, "r²SCAN-D4": 16.9, "CCSD(T)": 14.9, "range": "15.8 kJ/mol, 74% of their mean size", "signs": "agree"}, "of_which_zero_point_kJ_mol": 8.8, "entropy_at_298_K_J_mol_K": -146.1, "parting": ["Ru–F 1.99 Å, order 0.48", "Si–H 1.61 Å, order 0.48"], "forming": ["Ru–H 1.78 Å, order 0.42", "Si–F 2.09 Å, order 0.32"], "other_bonds_between_the_two": ["Ru–Si 2.89 Å, order 0.21"], "charge_on_the_first_reactants_atoms_e": -0.04, "structure_Å": "Ru 0.00 0.00 0.00; F 1.63 0.51 -1.02; F 1.36 -0.83 1.06; H -0.61 1.36 -0.49; H -0.76 0.30 1.34; O -1.25 -0.85 -0.58; Si 2.15 1.88 0.47; H 0.67 1.38 0.89; H 2.12 2.66 1.75; H 2.00 2.88 -0.61; H 3.35 1.05 0.54"}]}], "rates": {"°C": [100, 200, 300, 400], "log10_rate_constant_cm3_per_molecule_and_s": {"ωB97M-V": [-18.4, -17.3, -16.6, -16.1], "PW6B95-D3(BJ)": [-16.9, -16.2, -15.7, -15.3], "PBE0-D3(BJ)": [-17.4, -16.5, -16.0, -15.5], "r²SCAN-D4": [-16.4, -15.8, -15.3, -15.0], "CCSD(T)": [-16.2, -15.6, -15.2, -14.8], "range": [2.2, 1.7, 1.4, 1.3]}, "ωB97M-V_log10_chance_per_collision": [-9.0, -8.0, -7.3, -6.8], "ωB97M-V_limited_at_300_°C_by": "a saddle", "ωB97M-V_tunnelling_factor_at_the_highest_saddle": [1.0, 1.0, 1.0, 1.0]}, "doubts": ["Some of these results are doubtful; see the notes after them."], "notes_on_the_results": {"doubts": ["In ωB97X-D3(BJ) RuH2(O)F2 has a singlet form at least 126 kJ/mol lower, in which a new H–O bond has formed, so it may not last.", "In ωB97X-D3(BJ) RuH3(O)F has a triplet form at least 107 kJ/mol lower, in which a new H–O bond has formed and a ligand has left the Ru, so it may not last."]}, "run_times": ["search over shapes, conformers and spins, with the learned potential OrbMol-v2, 4 runs (5 to 6 atoms): 13 to 29 s each on 4 vCPUs (AMD EPYC, Intel Xeon).", "ωB97X-D3(BJ) relaxations and vibrations, and single points in four functionals, in PySCF, 5 runs (6 atoms): 542 to 2,279 s each on 16 vCPUs (AMD EPYC).", "search for forms with the ligands in other places, with the learned potential OrbMol-v2, 3 runs (6 atoms): 17 to 40 s each on 4 vCPUs (AMD EPYC, Intel Xeon).", "ωB97X-D3(BJ) relaxations and vibrations, and single points in four functionals, in PySCF, 2 runs (5 atoms): 24 to 30 s each on 4 vCPUs (AMD EPYC).", "search for a reaction's path, with the learned potential OrbMol-v2, 2 runs (11 atoms): 250 to 340 s each on 16 vCPUs (AMD EPYC, Intel Xeon).", "ωB97X-D3(BJ) saddle search and vibrations, and single points in four functionals, in PySCF (11 atoms): 2,058 s on 8 vCPUs (AMD EPYC).", "CCSD(T) in a triple-zeta basis, and MP2 in that and a quadruple-zeta one, in PySCF (11 atoms): 920 s on 16 vCPUs (AMD EPYC).", "CCSD(T) in a triple-zeta basis, and MP2 in that and a quadruple-zeta one, in PySCF, 2 runs (6 atoms): 100 to 306 s each on 8 vCPUs (AMD EPYC).", "CCSD(T) in a triple-zeta basis, and MP2 in that and a quadruple-zeta one, in PySCF, 2 runs (5 atoms): 18 to 38 s each on 4 vCPUs (AMD EPYC)."]}